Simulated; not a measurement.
{"series": "Mg clusters on α-cristobalite SiO₂(101) with 2.4 OSiMe₃ and 2.4 OH per nm²", "what_changes": "the number of atoms", "about": "These values are gathered from the members' own records, and the series may have further members that aren't given here. A pair of members is compared in the methods that have both. The methods disagree on it if two put it in opposite orders, each by more than any stated margin, and it's otherwise too close to tell if one is within that margin. Signs are counted likewise. A percentage is null where the mean size is within the margin. Agreement between methods doesn't show that they're right.", "quantities": [{"quantity": "heaped less flat, for the whole cluster (positive if flat is lower), in eV", "methods_and_checks": ["Slab DFT in our DFT code, on the lowest flat and heaped clusters that a search with learned potentials and DFT found. Each semilocal method relaxed those, and any hybrid's or VASP's values are single points. A positive binding is a gain. One that breaks or much stretches a bond of the slab counts as reacted, and is used only where no other was found, or where most clusters react. A cluster is heaped if an atom sits on top of others, or stands over 1.2 Å above one and clearly further from the slab, so an upright one counts. Any other is called flat, and can be tilted, puckered or even three-dimensional. Either may be a saddle. This method missed our own marks against measurements. In r²SCAN+rVV10, dimers' binding on metals had a median error of 47% (0.09 eV; always guessing the measured median gives 34%), too strong in 6 of 14, with the right sign in 10 of 11 changes over 0.1 eV. Lone atoms' binding, nearly all on metals, had a median error of 26% (0.53 eV; always guessing the measured median gives 15%), too strong in 21 of 26, with the right sign in 48 of 62 changes over 0.1 eV. Whether the flat cluster of six is the lower gave the observed wetting in 50 of 59 pairs, and wrongly said 'wets' in 9 and 'does not wet' in 0, while guessing that metals alone are wetted gets 50. No nitride, silica or passivated face was among these. The search can miss a form's lowest cluster, and the slab, its mesh or a sheet's cell can be too small. A search of twice the effort from another seed, on 25 random pairs whose surface mostly stays intact, ended over 0.1 eV lower for 8 of 129 structures and as much higher for 1 (by at most 1.2 eV, or 11% of that one's binding against free atoms). It found 6 forms that the first hadn't, and missed 3. With a denser mesh (and a metal one layer thicker) or a wider sheet, the binding per atom of 12 clusters of four against free atoms moved by at most 0.09 eV (2%). Heaped less flat moved by at most 0.11 eV (10% of its mean size), but for one case whose new search missed the lowest heap, by 2.0 eV."], "members": [{"member": "2 atoms", "note": "Its heaped form reaches 2.5 Å deeper than the flat one, into the surface or a hollow of it, and so isn't a mound on top. Its own record lists doubts.", "r²SCAN+rVV10": -0.07, "PBEsol": -0.03, "rev-vdW-DF2": -0.05, "HSE06+D3(BJ)": -0.18}, {"member": "3 atoms", "note": "Its flat form's atoms differ in height by 0.9 Å, so that form isn't a level layer. Its heaped form reaches 3.8 Å deeper than the flat one, into the surface or a hollow of it, and so isn't a mound on top. Its own record lists doubts.", "r²SCAN+rVV10": -0.33, "PBEsol": -0.21, "rev-vdW-DF2": -0.19}, {"member": "4 atoms", "note": "Its flat form's atoms differ in height by 1.3 Å, so that form isn't a level layer. Its own record lists doubts.", "r²SCAN+rVV10": -0.69, "rev-vdW-DF2": -0.45, "HSE06+D3(BJ)": -0.45}, {"member": "5 atoms", "note": "Its flat form's atoms differ in height by 1.7 Å, so that form isn't a level layer. Its heaped form reaches 3.5 Å deeper than the flat one, into the surface or a hollow of it, and so isn't a mound on top. A reacted structure lies 1.8 eV lower in r²SCAN+rVV10. Its own record lists doubts.", "r²SCAN+rVV10": -0.92, "PBEsol": -0.72, "rev-vdW-DF2": -0.6}, {"member": "6 atoms", "note": "Its flat form's atoms differ in height by 1.4 Å, so that form isn't a level layer. Its heaped form reaches 3.6 Å deeper than the flat one, into the surface or a hollow of it, and so isn't a mound on top. A reacted structure lies 3.7 eV lower in r²SCAN+rVV10. Its own record lists doubts.", "r²SCAN+rVV10": -0.99, "PBEsol": -0.87, "rev-vdW-DF2": -0.61, "HSE06+D3(BJ)": -0.8}], "agreement": {"margin": 0.05, "all methods": {"on_each_member's_sign": {"agree": 4, "disagree": 0, "too_close_to_tell": 1}, "on_each_pair's_order": {"agree": 9, "disagree": 0, "too_close_to_tell": 1}}, "rev-vdW-DF2 against r²SCAN+rVV10": {"on_each_member's_sign": {"agree": 4, "disagree": 0, "too_close_to_tell": 1}, "on_each_pair's_order": {"agree": 9, "disagree": 0, "too_close_to_tell": 1}, "mean_difference": 0.22, "mean_absolute_difference_as_percent_of_the_mean_size": 36.7, "mean_absolute_difference_in_changes_between_members_as_percent_of_their_mean_size": 37.0}, "PBEsol against r²SCAN+rVV10": {"on_each_member's_sign": {"agree": 3, "disagree": 0, "too_close_to_tell": 1}, "on_each_pair's_order": {"agree": 6, "disagree": 0}, "mean_difference": 0.12, "mean_absolute_difference_as_percent_of_the_mean_size": 20.8, "mean_absolute_difference_in_changes_between_members_as_percent_of_their_mean_size": 14.3}, "HSE06+D3(BJ) against r²SCAN+rVV10": {"on_each_member's_sign": {"agree": 3, "disagree": 0}, "on_each_pair's_order": {"agree": 3, "disagree": 0}, "mean_difference": 0.107, "mean_absolute_difference_as_percent_of_the_mean_size": 30.9, "mean_absolute_difference_in_changes_between_members_as_percent_of_their_mean_size": 38.0}}}, {"quantity": "binding of the last atom, against a lone adatom, in eV", "methods_and_checks": ["Slab DFT in our DFT code, on the lowest flat and heaped clusters that a search with learned potentials and DFT found. Each semilocal method relaxed those, and any hybrid's or VASP's values are single points. A positive binding is a gain. One that breaks or much stretches a bond of the slab counts as reacted, and is used only where no other was found, or where most clusters react. A cluster is heaped if an atom sits on top of others, or stands over 1.2 Å above one and clearly further from the slab, so an upright one counts. Any other is called flat, and can be tilted, puckered or even three-dimensional. Either may be a saddle. This method missed our own marks against measurements. In r²SCAN+rVV10, dimers' binding on metals had a median error of 47% (0.09 eV; always guessing the measured median gives 34%), too strong in 6 of 14, with the right sign in 10 of 11 changes over 0.1 eV. Lone atoms' binding, nearly all on metals, had a median error of 26% (0.53 eV; always guessing the measured median gives 15%), too strong in 21 of 26, with the right sign in 48 of 62 changes over 0.1 eV. Whether the flat cluster of six is the lower gave the observed wetting in 50 of 59 pairs, and wrongly said 'wets' in 9 and 'does not wet' in 0, while guessing that metals alone are wetted gets 50. No nitride, silica or passivated face was among these. The search can miss a form's lowest cluster, and the slab, its mesh or a sheet's cell can be too small. A search of twice the effort from another seed, on 25 random pairs whose surface mostly stays intact, ended over 0.1 eV lower for 8 of 129 structures and as much higher for 1 (by at most 1.2 eV, or 11% of that one's binding against free atoms). It found 6 forms that the first hadn't, and missed 3. With a denser mesh (and a metal one layer thicker) or a wider sheet, the binding per atom of 12 clusters of four against free atoms moved by at most 0.09 eV (2%). Heaped less flat moved by at most 0.11 eV (10% of its mean size), but for one case whose new search missed the lowest heap, by 2.0 eV."], "members": [{"member": "2 atoms", "note": "In r²SCAN+rVV10 the lone adatom has sunk into the surface, while 1 of the 2 atoms of the cluster that the energies use lies over 1.5 Å higher. So its bindings against lone adatoms include the cost of bringing those up, and don't say how atoms bind when they meet on top of the surface. Its heaped form reaches 2.5 Å deeper than the flat one, into the surface or a hollow of it, and so isn't a mound on top. Its own record lists doubts.", "r²SCAN+rVV10": 0.12, "PBEsol": 0.12, "rev-vdW-DF2": 0.05, "HSE06+D3(BJ)": -0.05}, {"member": "3 atoms", "note": "In r²SCAN+rVV10 the lone adatom has sunk into the surface, while 2 of the 3 atoms of the cluster that the energies use lie over 1.5 Å higher. So its bindings against lone adatoms include the cost of bringing those up, and don't say how atoms bind when they meet on top of the surface. Its flat form's atoms differ in height by 0.9 Å, so that form isn't a level layer. Its heaped form reaches 3.8 Å deeper than the flat one, into the surface or a hollow of it, and so isn't a mound on top. Its own record lists doubts.", "r²SCAN+rVV10": 0.64, "PBEsol": 0.64, "rev-vdW-DF2": 0.32}, {"member": "6 atoms", "note": "In r²SCAN+rVV10 the lone adatom has sunk into the surface, while 5 of the 6 atoms of the cluster that the energies use lie over 1.5 Å higher. So its bindings against lone adatoms include the cost of bringing those up, and don't say how atoms bind when they meet on top of the surface. Its flat form's atoms differ in height by 1.4 Å, so that form isn't a level layer. Its heaped form reaches 3.6 Å deeper than the flat one, into the surface or a hollow of it, and so isn't a mound on top. A reacted structure lies 3.7 eV lower in r²SCAN+rVV10. Its own record lists doubts.", "r²SCAN+rVV10": 0.7, "PBEsol": 0.74, "rev-vdW-DF2": 0.36}], "agreement": {"margin": 0.05, "all methods": {"on_each_member's_sign": {"agree": 2, "disagree": 0, "too_close_to_tell": 1}, "on_each_pair's_order": {"agree": 2, "disagree": 0, "too_close_to_tell": 1}}, "PBEsol against r²SCAN+rVV10": {"on_each_member's_sign": {"agree": 3, "disagree": 0}, "on_each_pair's_order": {"agree": 3, "disagree": 0}, "mean_difference": 0.0133, "mean_absolute_difference_as_percent_of_the_mean_size": 2.7, "mean_absolute_difference_in_changes_between_members_as_percent_of_their_mean_size": 6.9}, "rev-vdW-DF2 against r²SCAN+rVV10": {"on_each_member's_sign": {"agree": 2, "disagree": 0, "too_close_to_tell": 1}, "on_each_pair's_order": {"agree": 2, "disagree": 0, "too_close_to_tell": 1}, "mean_difference": -0.243, "mean_absolute_difference_as_percent_of_the_mean_size": 50.0, "mean_absolute_difference_in_changes_between_members_as_percent_of_their_mean_size": 46.6}}}, {"quantity": "energy per atom over the bulk metal, in eV", "methods_and_checks": ["Slab DFT in our DFT code, on the lowest flat and heaped clusters that a search with learned potentials and DFT found. Each semilocal method relaxed those, and any hybrid's or VASP's values are single points. A positive binding is a gain. One that breaks or much stretches a bond of the slab counts as reacted, and is used only where no other was found, or where most clusters react. A cluster is heaped if an atom sits on top of others, or stands over 1.2 Å above one and clearly further from the slab, so an upright one counts. Any other is called flat, and can be tilted, puckered or even three-dimensional. Either may be a saddle. This method missed our own marks against measurements. In r²SCAN+rVV10, dimers' binding on metals had a median error of 47% (0.09 eV; always guessing the measured median gives 34%), too strong in 6 of 14, with the right sign in 10 of 11 changes over 0.1 eV. Lone atoms' binding, nearly all on metals, had a median error of 26% (0.53 eV; always guessing the measured median gives 15%), too strong in 21 of 26, with the right sign in 48 of 62 changes over 0.1 eV. Whether the flat cluster of six is the lower gave the observed wetting in 50 of 59 pairs, and wrongly said 'wets' in 9 and 'does not wet' in 0, while guessing that metals alone are wetted gets 50. No nitride, silica or passivated face was among these. The search can miss a form's lowest cluster, and the slab, its mesh or a sheet's cell can be too small. A search of twice the effort from another seed, on 25 random pairs whose surface mostly stays intact, ended over 0.1 eV lower for 8 of 129 structures and as much higher for 1 (by at most 1.2 eV, or 11% of that one's binding against free atoms). It found 6 forms that the first hadn't, and missed 3. With a denser mesh (and a metal one layer thicker) or a wider sheet, the binding per atom of 12 clusters of four against free atoms moved by at most 0.09 eV (2%). Heaped less flat moved by at most 0.11 eV (10% of its mean size), but for one case whose new search missed the lowest heap, by 2.0 eV."], "members": [{"member": "2 atoms", "note": "Its heaped form reaches 2.5 Å deeper than the flat one, into the surface or a hollow of it, and so isn't a mound on top. Its own record lists doubts.", "r²SCAN+rVV10": 1.59, "PBEsol": 1.55, "rev-vdW-DF2": 1.19}, {"member": "3 atoms", "note": "Its flat form's atoms differ in height by 0.9 Å, so that form isn't a level layer. Its heaped form reaches 3.8 Å deeper than the flat one, into the surface or a hollow of it, and so isn't a mound on top. Its own record lists doubts.", "r²SCAN+rVV10": 1.4, "PBEsol": 1.35, "rev-vdW-DF2": 1.09}, {"member": "4 atoms", "note": "Its flat form's atoms differ in height by 1.3 Å, so that form isn't a level layer. Its own record lists doubts.", "r²SCAN+rVV10": 1.3, "PBEsol": 1.23, "rev-vdW-DF2": 1.03}, {"member": "5 atoms", "note": "Its flat form's atoms differ in height by 1.7 Å, so that form isn't a level layer. Its heaped form reaches 3.5 Å deeper than the flat one, into the surface or a hollow of it, and so isn't a mound on top. A reacted structure lies 1.8 eV lower in r²SCAN+rVV10. Its own record lists doubts.", "r²SCAN+rVV10": 1.25, "PBEsol": 1.2, "rev-vdW-DF2": 1.0}, {"member": "6 atoms", "note": "Its flat form's atoms differ in height by 1.4 Å, so that form isn't a level layer. Its heaped form reaches 3.6 Å deeper than the flat one, into the surface or a hollow of it, and so isn't a mound on top. A reacted structure lies 3.7 eV lower in r²SCAN+rVV10. Its own record lists doubts.", "r²SCAN+rVV10": 1.2, "PBEsol": 1.14, "rev-vdW-DF2": 0.97}], "agreement": {"margin": 0.04, "all methods": {"on_each_member's_sign": {"agree": 5, "disagree": 0}, "on_each_pair's_order": {"agree": 8, "disagree": 0, "too_close_to_tell": 2}}, "PBEsol against r²SCAN+rVV10": {"on_each_member's_sign": {"agree": 5, "disagree": 0}, "on_each_pair's_order": {"agree": 9, "disagree": 0, "too_close_to_tell": 1}, "mean_difference": -0.054, "mean_absolute_difference_as_percent_of_the_mean_size": 4.0, "mean_absolute_difference_in_changes_between_members_as_percent_of_their_mean_size": 7.5}, "rev-vdW-DF2 against r²SCAN+rVV10": {"on_each_member's_sign": {"agree": 5, "disagree": 0}, "on_each_pair's_order": {"agree": 8, "disagree": 0, "too_close_to_tell": 2}, "mean_difference": -0.292, "mean_absolute_difference_as_percent_of_the_mean_size": 21.7, "mean_absolute_difference_in_changes_between_members_as_percent_of_their_mean_size": 43.0}}}]}